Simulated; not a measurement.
{"series": "Adsorption of PH3 on fluorinated crystalline oxides, beyond DFT", "what_changes": "the oxide", "about": "These values are gathered from the members' own records, and the series may have further members that aren't given here. A pair of members is compared in the methods that have both. The methods disagree on it if two put it in opposite orders, each by more than any stated margin, and it's otherwise too close to tell if one is within that margin. Signs are counted likewise. A percentage is null where the mean size is within the margin. Agreement between methods doesn't show that they're right.", "quantities": [{"quantity": "adsorption energy, in eV", "methods_and_checks": ["Plane-wave PAW DFT, with one adsorbate in a periodic slab's cell. A learned potential proposed the poses, r²SCAN+rVV10 relaxed the best, and the other functionals took its lowest structure, which they relaxed again on metals and left as it was elsewhere, so another form may be lower in them. Each value is for the lowest structure found in which the adsorbate stays whole, counted from the clean slab and the free adsorbate, and is negative for binding. A member that reacted in every start, or in effect in its lowest structure, is missing. Reactions weren't searched for and no barrier was calculated, so a member with no remark on a lower product may be only metastable too. Members can also differ in their cell, as each one's coverage shows, and unlike surfaces in their slab's thickness and in how fully they're ended. The methods beyond DFT are single points on r²SCAN+rVV10's structures. The RPA takes the whole slab and PBEsol's orbitals, and rSE adds renormalised single excitations. A CCSD(T)-corrected value is RPA+rSE's on the slab, or failing that r²SCAN+rVV10's, plus CCSD(T)'s difference from it on a capped cluster."], "members": [{"member": "fluorinated α-Al₂O₃(0001), with 15.3 bridging F per nm²", "note": "0.7 per nm²; no bond to the surface; in r²SCAN+rVV10 its class is unchecked against measurements; in RPA+rSE its class is unchecked against measurements", "RPA+rSE": -0.13, "RPA": -0.09, "r²SCAN+rVV10": -0.15, "rev-vdW-DF2": -0.14, "RPBE-D3": -0.16, "HSE06-D3": -0.21, "ωB97M-V": -0.16}, {"member": "fluorinated monoclinic HfO₂(-111), with 18.3 F per nm²", "note": "0.8 per nm²; P bonded to the surface's Hf at 2.94 Å, with 1 Hf–F bond of the slab opened; counted from a metastable form of the clean slab; in r²SCAN+rVV10 its class is unchecked against measurements; in RPA+rSE its class is unchecked against measurements", "RPA+rSE": -0.68, "RPA": -0.62, "r²SCAN+rVV10": -0.68, "rev-vdW-DF2": -0.54, "RPBE-D3": -0.42, "HSE06-D3": -0.8, "ωB97M-V": -0.66}], "agreement": {"margin": 0.05, "all methods": {"on_each_member's_sign": {"agree": 2, "disagree": 0}, "on_each_pair's_order": {"agree": 1, "disagree": 0}}, "RPA against RPA+rSE": {"on_each_member's_sign": {"agree": 2, "disagree": 0}, "on_each_pair's_order": {"agree": 1, "disagree": 0}, "mean_difference": 0.05, "mean_absolute_difference_as_percent_of_the_mean_size": 12.3, "mean_absolute_difference_in_changes_between_members_as_percent_of_their_mean_size": 3.6}, "r²SCAN+rVV10 against RPA+rSE": {"on_each_member's_sign": {"agree": 2, "disagree": 0}, "on_each_pair's_order": {"agree": 1, "disagree": 0}, "mean_difference": -0.01, "mean_absolute_difference_as_percent_of_the_mean_size": 2.5, "mean_absolute_difference_in_changes_between_members_as_percent_of_their_mean_size": 3.6}, "rev-vdW-DF2 against RPA+rSE": {"on_each_member's_sign": {"agree": 2, "disagree": 0}, "on_each_pair's_order": {"agree": 1, "disagree": 0}, "mean_difference": 0.065, "mean_absolute_difference_as_percent_of_the_mean_size": 18.5, "mean_absolute_difference_in_changes_between_members_as_percent_of_their_mean_size": 27.3}, "RPBE-D3 against RPA+rSE": {"on_each_member's_sign": {"agree": 2, "disagree": 0}, "on_each_pair's_order": {"agree": 1, "disagree": 0}, "mean_difference": 0.115, "mean_absolute_difference_as_percent_of_the_mean_size": 35.8, "mean_absolute_difference_in_changes_between_members_as_percent_of_their_mean_size": 52.7}, "HSE06-D3 against RPA+rSE": {"on_each_member's_sign": {"agree": 2, "disagree": 0}, "on_each_pair's_order": {"agree": 1, "disagree": 0}, "mean_difference": -0.1, "mean_absolute_difference_as_percent_of_the_mean_size": 24.7, "mean_absolute_difference_in_changes_between_members_as_percent_of_their_mean_size": 7.3}, "ωB97M-V against RPA+rSE": {"on_each_member's_sign": {"agree": 2, "disagree": 0}, "on_each_pair's_order": {"agree": 1, "disagree": 0}, "mean_difference": -0.005, "mean_absolute_difference_as_percent_of_the_mean_size": 6.2, "mean_absolute_difference_in_changes_between_members_as_percent_of_their_mean_size": 9.1}}}]}